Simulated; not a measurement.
{"series": "Adsorption of H2O2 on NHx-ended nitrides", "what_changes": "the nitride", "about": "These values are gathered from the members' own records, and the series may have further members that aren't given here. A pair of members is compared in the methods that have both. The methods disagree on it if two put it in opposite orders, each by more than any stated margin, and it's otherwise too close to tell if one is within that margin. Signs are counted likewise. A percentage is null where the mean size is within the margin. Agreement between methods doesn't show that they're right.", "quantities": [{"quantity": "adsorption energy, in eV", "methods_and_checks": ["Plane-wave PAW DFT, with one adsorbate in a periodic slab's cell. A learned potential proposed the poses, r²SCAN+rVV10 relaxed the best, and the other functionals took its lowest structure, which they relaxed again on metals and left as it was elsewhere, so another form may be lower in them. Each value is for the lowest structure found in which the adsorbate stays whole, counted from the clean slab and the free adsorbate, and is negative for binding. A member that reacted in every start, or in effect in its lowest structure, is missing. Reactions weren't searched for and no barrier was calculated, so a member with no remark on a lower product may be only metastable too. Members can also differ in their cell, as each one's coverage shows, and unlike surfaces in their slab's thickness and in how fully they're ended."], "members": [{"member": "AlN(0001), with NH₂ on three in four of the top Al atoms and NH₃ on the rest", "note": "1.0 per nm²; hydrogen-bonded; its class is unchecked against measurements", "r²SCAN+rVV10": -0.51, "rev-vdW-DF2": -0.43, "RPBE-D3": -0.47, "HSE06-D3": -0.43, "ωB97M-V": -0.47}, {"member": "β-Si₃N₄(0001) with 6.0 NH₂ and 6.0 NH per nm²", "note": "0.7 per nm²; hydrogen-bonded; its class is unchecked against measurements", "r²SCAN+rVV10": -0.73, "rev-vdW-DF2": -0.61, "RPBE-D3": -0.65, "HSE06-D3": -0.63, "ωB97M-V": -0.61}, {"member": "TiN(111), with a full layer of NH in the places of the next N", "note": "1.1 per nm²; hydrogen-bonded; the search also met a lower product of a reaction, at -4.15 eV in r²SCAN+rVV10; its class is unchecked against measurements", "r²SCAN+rVV10": -0.49, "rev-vdW-DF2": -0.41, "vdW-DF2": -0.34}, {"member": "GaN(0001), with NH₂ on three in four of the top Ga atoms and NH₃ on the rest", "note": "1.0 per nm²; hydrogen-bonded; its class is unchecked against measurements", "r²SCAN+rVV10": -0.52, "rev-vdW-DF2": -0.43, "RPBE-D3": -0.42, "HSE06-D3": -0.45, "ωB97M-V": -0.43}, {"member": "θ-TaN(0001), with a full layer of NH in the places of the next N", "note": "1.1 per nm²; hydrogen-bonded; its class is unchecked against measurements", "r²SCAN+rVV10": -0.47, "rev-vdW-DF2": -0.38, "vdW-DF2": -0.33}], "agreement": {"margin": 0.05, "all methods": {"on_each_member's_sign": {"agree": 5, "disagree": 0}, "on_each_pair's_order": {"agree": 4, "disagree": 0, "too_close_to_tell": 6}}, "rev-vdW-DF2 against r²SCAN+rVV10": {"on_each_member's_sign": {"agree": 5, "disagree": 0}, "on_each_pair's_order": {"agree": 4, "disagree": 0, "too_close_to_tell": 6}, "mean_difference": 0.092, "mean_absolute_difference_as_percent_of_the_mean_size": 16.9, "mean_absolute_difference_in_changes_between_members_as_percent_of_their_mean_size": 16.4}, "RPBE-D3 against r²SCAN+rVV10": {"on_each_member's_sign": {"agree": 3, "disagree": 0}, "on_each_pair's_order": {"agree": 2, "disagree": 0, "too_close_to_tell": 1}, "mean_difference": 0.0733, "mean_absolute_difference_as_percent_of_the_mean_size": 12.5, "mean_absolute_difference_in_changes_between_members_as_percent_of_their_mean_size": 27.3}, "HSE06-D3 against r²SCAN+rVV10": {"on_each_member's_sign": {"agree": 3, "disagree": 0}, "on_each_pair's_order": {"agree": 2, "disagree": 0, "too_close_to_tell": 1}, "mean_difference": 0.0833, "mean_absolute_difference_as_percent_of_the_mean_size": 14.2, "mean_absolute_difference_in_changes_between_members_as_percent_of_their_mean_size": 13.6}, "ωB97M-V against r²SCAN+rVV10": {"on_each_member's_sign": {"agree": 3, "disagree": 0}, "on_each_pair's_order": {"agree": 2, "disagree": 0, "too_close_to_tell": 1}, "mean_difference": 0.0833, "mean_absolute_difference_as_percent_of_the_mean_size": 14.2, "mean_absolute_difference_in_changes_between_members_as_percent_of_their_mean_size": 36.4}, "vdW-DF2 against r²SCAN+rVV10": {"on_each_member's_sign": {"agree": 2, "disagree": 0}, "on_each_pair's_order": {"agree": 0, "disagree": 0, "too_close_to_tell": 1}, "mean_difference": 0.145, "mean_absolute_difference_as_percent_of_the_mean_size": 30.2, "mean_absolute_difference_in_changes_between_members_as_percent_of_their_mean_size": null}}}]}